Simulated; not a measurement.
{"formula": "Y10Ga3As3", "space_group": "P-62m", "property": "magnetic ground state among collinear orders", "method": {"name": "r²SCAN", "program": "dft", "known_error": "On metals with no moment on V to Ni or in an f shell in our tests, it told rightly whether a magnet has a net moment or is an antiferromagnet in 4 of 7, gave moments to 7 of 18 that have no magnetic order, and made weak magnets' moments several times too large. Its competing phases and elements may have used any of our builds. Put on one zero, their energies agreed within 0.13 meV per atom in nine of ten, but about one magnetic run in fifty ended in another state."}, "notes": ["The moments are spins alone, and a site's is that within a sphere whose radius is about 0.4 of its atom's shortest bond.", "A label such as Y2 counts that element's sites, in the structure's order."], "caution": "Some of these results are doubtful; see the notes after them.", "values": {"magnetic_order": "ferromagnetic", "kind_of_order_is_decided_in_this_method": false, "net_moment_μB_per_formula_unit": 1.3, "magnetisation_T": 0.038, "site_moments_μB": {"Y2": 0.1, "Y3": 0.07}, "spin_polarisation_at_fermi_level_percent": -10, "list_of_orders": [{"order": "parallel spins", "energy_meV_per_magnetic_atom": 0}, {"order": "no moments", "energy_meV_per_magnetic_atom": 4.0}]}, "structure": {"cell": {"a": 8.499, "c": 6.442}, "sites": [["Y", "3f", 0.2412, 0, 0], ["Y", "3g", 0.7566, 0, 0.5], ["Y", "4h", "1/3", "2/3", 0.2478], ["Ga", "3f", 0.6046, 0, 0], ["As", "3g", 0.391, 0, 0.5]], "relaxed_in": "r²SCAN", "starting_structure": "a guess, made by putting other elements into a known structure and scaling its cell"}, "ground_state": {"method": "r²SCAN", "program": "dft", "energy_above_hull_meV_per_atom": 32}, "notes_on_the_results": {"notes": ["By their coarse meshes of k-points, the list's energies can be several meV off.", "The polarisation is averaged over about 0.1 eV, and is negative since it favours the minority spin.", "The magnetic order is undecided, since the lowest states are too close to rank with confidence. One of them has no moments, and the values are for another. DFT often gives a metal weak moments that the real one lacks, so this one's may not be real.", "No state is clearly lower than this one, of those found from seven collinear starts. The list's distances and energies, per magnetic atom, are from rougher runs with fewer k-points, on the structure relaxed from parallel spins. With the full k-points, and relaxed only where that promised a gain, the best other state lies 3.3 meV per magnetic atom higher. One rougher run, whose opposed spins are slight within the atomic spheres, ended 0.8 meV per magnetic atom above parallel spins, and isn't counted among the other states. The atoms that count as magnetic here are 7/10 of the Y."]}}